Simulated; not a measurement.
{"material": "Pm-3m RbMnF₃(111) on P6₃/mmc Al₅C₃N(0001)", "family": "junctions of semiconductors and insulators", "design": {"substrate": "Al5C3N", "film": "RbMnF3", "fit": 1}, "method": "One abrupt interface between two stoichiometric slabs in vacuum, at 0 K, with the film strained to the substrate. Indices are on the axes of each space group's standard setting. Each crystal was relaxed beforehand in r²SCAN+rVV10 in VASP. The learned potential PET-MAD ranked its faces and endings, and with D3 chose the arrangement, and but for magnetic metals and some other magnets set the film's thinning and inner displacements and each slab's far face, which DFT holds as they are. r²SCAN+rVV10 in our DFT code (PAW, 480 eV, dipole correction) relaxed up to 6 Å on each side of the interface, and the same atoms of each slab alone, for up to three pairs of endings. The values are those of the pair with the highest work of separation less the cost of its two cuts, which is the potential's less what the bare slabs gain in DFT. Band edges are those of the unstrained bulk crystals in HSE06, plus any spin–orbit shift from r²SCAN in VASP, lined up by the atoms' potentials in each slab's middle, and followed to the interface along any field there.", "check_against_measurements": {"summary": "The valence offsets were compared with published measurements on 103 pairs, whatever face was measured, and the conduction offsets on 40, many of them derived from measured gaps. They were 0.91 and 0.93 eV off (root mean square). Half of the valence offsets were within 0.38 eV, but 19 missed by over 1 eV, and the worst by 3.9 eV. Sorted afterwards, those with a face that is said to be made neutral by a partly filled plane, or with a warning of a field, did no better than predicting no change, and those with a gap of over 6 eV were about 1.2 eV off. The work and the dipole are unchecked. About a fifth of the library was added after this comparison: most of its magnets, ordered alloys and semimetals, every crystal of over 24 atoms, and those with Pr, Nd or a noble gas.", "properties": {"valence offset": {"bar": "missed, with a mean error in a change of 0.92 eV, against a bar of 0.35 and 1.76 for predicting no change", "least_change_taken_as_resolved": "0.95 eV"}, "conduction offset": {"bar": "missed, with a mean error in a change of 0.70 eV, against a bar of 0.35 and 1.42 for predicting no change", "least_change_taken_as_resolved": "0.95 eV"}}}, "known_limit": "Our DFT code often warns that a k-mesh, which is shifted off Γ, lacks the crystal's symmetry. For 107 bulk crystals with that warning, the HSE06 gaps were within 0.1 eV of VASP's. Its effect on the slabs is untested.", "warnings": ["HSE06 can miss a magnet's gap by over 1 eV. It makes those of iron(III)'s and chromium(III)'s oxides too wide, and those of manganese(II)'s compounds too narrow.", "Nothing tests how far the two crystals would react in time, or whether this interface could be grown. Other faces, endings or oxygen contents can give very different values."], "caution": "Some of these results are doubtful; see the notes after them.", "substrate": {"formula": "Al5C3N", "space_group": "P6_3/mmc", "lattice_lengths_A": [3.322, 3.322, 20.757], "face": "(0001)", "cells_in_the_ending": 1, "outer_planes_before_relaxing": "AlC, Al at 2.2 Å", "on_the_relaxed_bare_face": "each element's outermost atom lies at a depth of 0.0 Å for Al, 0.2 Å for C and 8.4 Å for N", "hse06_gap_eV": 2.3, "r2scan_rvv10_gap_without_spin_orbit_coupling_eV": 1.8, "spin_orbit_coupling_included": false, "bare_ionisation_energy_eV": 4.83, "bare_electron_affinity_eV": 2.53}, "film": {"formula": "RbMnF3", "space_group": "Pm-3m", "lattice_lengths_A": [4.2, 4.2, 4.2], "face": "(111)", "cells_in_the_ending": 2, "outer_planes_before_relaxing": "F₂, Mn₂ at 1.2 Å, Rb₂F₆ at 2.4 Å", "on_the_relaxed_bare_face": "each element's outermost atom lies at a depth of 0.0 Å for F, 1.1 Å for Mn and 2.2 Å for Rb", "space_group_note": "The group is that without the spins. The cell was relaxed in a magnetic order of lower symmetry.", "note": "The lattice lengths are the unstrained crystal's, and the bare levels the strained film's.", "hse06_gap_eV": 5.49, "r2scan_rvv10_gap_without_spin_orbit_coupling_eV": 3.63, "spin_orbit_coupling_included": false, "bare_ionisation_energy_eV": 7.53, "bare_electron_affinity_eV": 2.04}, "fit": "2 cells of RbMnF₃(111) on 6 of Al₅C₃N(0001), with [1-10] along [1-100], in 57.4 Å² and 188 atoms; the film is strained by −3.1% and −3.1% in the plane and +2.2% along its normal", "values": {"valence_offset_eV": -1.29, "conduction_offset_eV": 1.89, "work_of_separation_J_per_m2": 1.01, "shortest_distance_across_A": 1.75, "interface_dipole_eV": 1.41, "alignment": "straddling (type I), with the lower conduction edge in Al₅C₃N and the higher valence edge in Al₅C₃N"}, "standard_errors": {"work_of_separation_J_per_m2": 0.02, "interface_dipole_eV": 0.22}, "definitions": {"valence_offset_eV": "The film's valence edge less the substrate's.", "conduction_offset_eV": "The film's conduction edge less the substrate's.", "work_of_separation_J_per_m2": "The energy to part the interface into two relaxed slabs, with the film still strained.", "shortest_distance_across_A": "The shortest distance between an atom of the substrate and one of the film.", "interface_dipole_eV": "How far joining raises the film's levels against the substrate's, from where a common vacuum level puts them.", "standard_errors": "Rough allowances for tied endings, a field in a slab, charge in r²SCAN's bands or a semimetal's gap on the k-mesh. They aren't statistical, and leave out the method's own error."}, "search": ["the learned potential PET-MAD, with D3's dispersion, relaxed 32 placings of 4 pairs of endings, and has a work of separation of 0.92 J/m² for this one", "Al₅C₃N ends, before relaxing and in one cell of its face, in AlC, Al at 2.2 Å", "RbMnF₃(111) is made neutral by a partly filled outer plane, and ends, before relaxing and in 2 cells of its face, in F₂, Mn₂ at 1.2 Å, Rb₂F₆ at 2.4 Å", "the potential has no spin, and was given Zn in place of Mn"], "other_endings": ["in the same DFT with Al₅C₃N ending in AlN, AlC at 2.1 Å, which ranks 0.04 J/m² behind: valence offset −1.29 eV, conduction offset +1.89 eV, dipole +0.96 eV and work of separation 0.98 J/m², with a bare ionisation energy of 5.27 eV for Al₅C₃N and F–Al nearest across (its joined cell's furthest atom, of F, moved 1.17 Å)", "in the same DFT with Al₅C₃N ending in AlN, AlC at 2.1 Å and RbMnF₃ ending in Rb₂F₄, Mn₂ at 1.2 Å, Rb₂F₆ at 2.4 Å, which ranks 0.60 J/m² behind: valence offset −3.70 eV, conduction offset −0.52 eV, dipole −3.15 eV and work of separation 0.50 J/m², with a bare ionisation energy of 5.27 eV for Al₅C₃N, a bare ionisation energy of 5.83 eV for RbMnF₃ and F–Al nearest across (its joined cell's furthest atom, of F, moved 0.72 Å)", "another pair of endings ties with the first, in this ranking or in the potential's alone, so its values could have come first"], "bonding": "shortest distance across 1.75 Å (F–Al, the film's atom first); contacts within 1.17 times their covalent radii and 0.7 Å of both atoms' shortest: F–Al 3.5 per nm² at 1.75 Å, Mn–C 3.5 per nm² at 2.34 Å, Mn–Al 3.5 per nm² at 2.98 Å", "magnetism": ["bulk RbMnF₃ is antiferromagnetic, with 4.6 µB on Mn, which came lowest from 4 collinear starts in VASP's r²SCAN before it was relaxed, by 14 meV for each magnetic atom; longer and non-collinear orders weren't tried, and the real crystal's may differ", "in our DFT code's spheres, which differ from VASP's, its magnetic atoms nearest the interface have 4.0 µB on Mn, against 3.8 µB on Mn at the bare face; inside the slab they have 4.1 to 4.2 µB on Mn", "RbMnF₃'s cells are counted as magnetic ones, and its slab's moments needn't cancel", "RbMnF₃'s edges leave out spin–orbit coupling", "with spins started as in the bulk, the joined cell has 0.0 µB, and its parts 0.0"], "moments_of_the_structures_atoms_bohr_magnetons": [-0.0, 0.0, -0.0, -0.0, -0.0, 0.0, -0.0, -0.0, -0.0, -0.0, -0.0, -0.0, -0.0, -0.0, -0.0, -0.0, -0.01, -0.0, -0.0, 0.0, -0.0, 0.0, -0.0, 0.0, -0.0, -0.0, -0.0, -0.0, -0.0, -0.0, -0.0, -0.0, -0.0, -0.0, -0.01, -0.0, -0.0, 0.0, -0.0, 0.0, -0.0, 0.0, -0.0, -0.0, -0.0, -0.0, -0.0, -0.0, -0.0, -0.0, -0.0, -0.0, -0.01, -0.0, -0.0, 0.0, -0.0, -0.0, -0.0, 0.0, -0.0, -0.0, -0.0, -0.0, -0.0, -0.0, -0.0, -0.0, -0.0, -0.0, -0.01, -0.0, -0.0, 0.0, -0.0, -0.0, -0.0, 0.0, -0.0, -0.0, -0.0, -0.0, -0.0, -0.0, -0.0, -0.0, -0.0, -0.0, -0.01, -0.0, -0.0, 0.0, -0.0, -0.0, -0.0, 0.0, -0.0, -0.0, -0.0, -0.0, -0.0, -0.0, -0.0, -0.0, -0.0, -0.0, -0.01, -0.0, 0.07, 0.07, 0.0, 0.07, 0.07, 0.0, 3.87, 3.87, 0.0, -0.0, -0.0, 0.01, 0.0, -0.0, -0.0, 0.01, -4.06, -4.06, 0.0, 0.0, -0.0, 0.0, 0.0, 0.0, -0.0, 0.0, 4.09, 4.09, 0.0, -0.0, -0.0, -0.0, 0.0, -0.0, -0.0, -0.0, -4.16, -4.16, 0.0, 0.0, 0.0, 0.0, 0.0, 0.0, 0.0, 0.0, 4.16, 4.16, 0.0, 0.0, 0.0, 0.0, 0.0, 0.0, 0.0, 0.0, -4.17, -4.17, -0.0, -0.0, -0.01, -0.0, -0.0, -0.0, -0.01, -0.0, 4.15, 4.15, -0.0, -0.02, 0.0, -0.01, -0.0, -0.02, 0.0, -0.01, -4.01, -4.01, -0.04, -0.04], "structure": {"cell_A": [[0.0, 5.754, 0.0], [-9.967, 0.0, 0.0], [0.0, 0.0, 53.76]], "symbols": "Al N Al C Al C Al C Al Al N Al C Al C Al C Al Al N Al C Al C Al C Al Al N Al C Al C Al C Al Al N Al C Al C Al C Al Al N Al C Al C Al C Al Al N Al C Al C Al C Al Al N Al C Al C Al C Al Al N Al C Al C Al C Al Al N Al C Al C Al C Al Al N Al C Al C Al C Al Al N Al C Al C Al C Al F F Rb F F Rb Mn Mn Rb F F F Rb F F F Mn Mn F F F Rb F F F Rb Mn Mn Rb F F F Rb F F F Mn Mn F F F Rb F F F Rb Mn Mn Rb F F F Rb F F F Mn Mn F F F Rb F F F Rb Mn Mn Rb F F F Rb F F F Mn Mn F F", "substrate_atoms": 108, "positions_from_the_learned_potential_A": [[-4.98, 0.96, 7.4], [-6.64, 5.75, 7.26], [-6.64, 5.75, 9.29], [-4.98, 0.96, 9.61], [-4.98, 0.96, 11.52], [-6.64, 0.0, 12.51], [-6.64, 1.92, 13.5], [-6.64, 1.92, 15.42], [-6.64, 0.0, 15.71], [-6.64, 1.92, 17.7], [-6.64, 0.0, 17.7], [-6.64, 0.0, 19.69], [-6.64, 1.92, 19.98], [-6.65, 1.95, 21.9], [-6.65, 5.73, 22.89], [-4.99, 0.98, 23.83], [-4.99, 0.96, 25.72], [-6.64, 0.06, 26.02], [-6.64, 3.83, 7.4], [-8.3, 2.87, 7.26], [-8.3, 2.87, 9.29], [-6.64, 3.83, 9.61], [-6.64, 3.84, 11.52], [-8.31, 2.88, 12.51], [-8.31, 4.8, 13.5], [-8.31, 4.8, 15.42], [-8.31, 2.88, 15.71], [-8.31, 4.8, 17.7], [-8.31, 2.88, 17.7], [-8.31, 2.88, 19.69], [-8.31, 4.8, 19.98], [-8.27, 4.78, 21.9], [-8.29, 2.89, 22.88], [-6.63, 3.82, 23.98], [-6.67, 3.85, 26.01], [-8.37, 2.86, 26.01], [-1.66, 0.96, 7.4], [-3.32, 5.75, 7.26], [-3.32, 5.75, 9.29], [-1.66, 0.96, 9.61], [-1.66, 0.96, 11.52], [-3.32, -0.0, 12.51], [-3.32, 1.92, 13.5], [-3.32, 1.92, 15.42], [-3.32, -0.0, 15.71], [-3.32, 1.92, 17.7], [-3.32, -0.0, 17.7], [-3.32, -0.0, 19.69], [-3.32, 1.92, 19.98], [-3.29, 1.9, 21.9], [-3.3, 0.01, 22.88], [-1.65, 0.95, 23.98], [-1.69, 0.97, 26.01], [-3.39, 5.74, 26.01], [-3.32, 3.83, 7.4], [-4.98, 2.87, 7.26], [-4.98, 2.87, 9.29], [-3.32, 3.83, 9.61], [-3.32, 3.84, 11.52], [-4.98, 2.88, 12.51], [-4.98, 4.8, 13.5], [-4.98, 4.8, 15.42], [-4.98, 2.88, 15.71], [-4.98, 4.8, 17.7], [-4.98, 2.88, 17.7], [-4.98, 2.88, 19.69], [-4.98, 4.8, 19.98], [-5.01, 4.78, 21.9], [-5.01, 2.89, 22.89], [-3.33, 3.83, 23.84], [-3.31, 3.85, 25.74], [-4.91, 2.84, 26.2], [-8.3, 0.96, 7.4], [-9.96, 5.75, 7.26], [-9.97, 5.75, 9.29], [-8.3, 0.96, 9.61], [-8.31, 0.96, 11.52], [0.0, 0.0, 12.51], [-0.0, 1.92, 13.5], [-0.0, 1.92, 15.42], [0.0, 0.0, 15.71], [-0.0, 1.92, 17.7], [0.0, 0.0, 17.7], [0.0, 0.0, 19.69], [-0.0, 1.92, 19.98], [-0.03, 1.9, 21.9], [-0.02, 0.02, 22.89], [-8.31, 0.96, 23.84], [-8.3, 0.98, 25.74], [-9.9, 5.72, 26.2], [-9.97, 3.83, 7.4], [-1.66, 2.87, 7.26], [-1.66, 2.87, 9.29], [-9.96, 3.83, 9.61], [-9.97, 3.84, 11.52], [-1.66, 2.88, 12.51], [-1.66, 4.8, 13.5], [-1.66, 4.8, 15.42], [-1.66, 2.88, 15.71], [-1.66, 4.8, 17.7], [-1.66, 2.88, 17.7], [-1.66, 2.88, 19.69], [-1.66, 4.8, 19.98], [-1.66, 4.83, 21.9], [-1.66, 2.85, 22.89], [-0.0, 3.85, 23.83], [-0.01, 3.84, 25.73], [-1.66, 2.94, 26.02], [-9.41, 5.17, 46.31], [-9.42, 2.39, 46.31], [-6.78, 3.78, 46.5], [-4.43, 2.29, 46.31], [-4.43, 5.27, 46.31], [-1.79, 0.9, 46.5], [-9.95, 3.78, 45.12], [-4.97, 0.91, 45.12], [-3.5, 3.78, 44.1], [-1.03, 2.38, 44.05], [-1.03, 5.18, 44.05], [-8.39, 3.78, 43.91], [-8.48, 0.9, 44.1], [-6.02, 5.26, 44.05], [-6.02, 2.31, 44.05], [-3.4, 0.9, 43.91], [-6.73, 3.78, 42.81], [-1.75, 0.9, 42.81], [-2.58, 5.22, 41.62], [-2.58, 2.34, 41.62], [-5.07, 3.78, 41.68], [-0.1, 3.78, 41.59], [-7.56, 2.34, 41.62], [-7.56, 5.22, 41.62], [-0.08, 0.9, 41.68], [-5.09, 0.9, 41.59], [-3.41, 3.78, 40.48], [-8.39, 0.9, 40.48], [-6.73, 3.78, 39.24], [-4.24, 2.34, 39.24], [-4.24, 5.22, 39.24], [-1.75, 3.78, 39.24], [-1.75, 0.9, 39.24], [-9.22, 5.22, 39.24], [-9.22, 2.34, 39.24], [-6.73, 0.9, 39.24], [-0.09, 3.78, 38.0], [-5.07, 0.9, 38.0], [-5.9, 5.22, 36.76], [-5.9, 2.34, 36.76], [-8.39, 3.78, 36.76], [-3.41, 3.78, 36.76], [-0.92, 2.34, 36.76], [-0.92, 5.22, 36.76], [-3.41, 0.9, 36.76], [-8.39, 0.9, 36.76], [-6.73, 3.78, 35.52], [-1.75, 0.9, 35.52], [-0.09, 3.78, 34.28], [-7.56, 2.34, 34.28], [-7.56, 5.22, 34.28], [-5.07, 3.78, 34.28], [-5.07, 0.9, 34.28], [-2.58, 5.22, 34.28], [-2.58, 2.34, 34.28], [-0.09, 0.9, 34.28], [-3.41, 3.78, 33.12], [-8.39, 0.9, 33.12], [-9.22, 5.21, 31.89], [-9.24, 2.37, 31.85], [-1.74, 3.73, 31.96], [-6.74, 3.8, 31.98], [-4.23, 2.33, 31.89], [-4.26, 5.25, 31.85], [-6.72, 0.85, 31.96], [-1.76, 0.92, 31.97], [-0.09, 3.8, 30.65], [-5.07, 0.92, 30.65], [-3.37, 3.8, 29.72], [-0.92, 2.37, 29.35], [-1.17, 5.22, 29.8], [-8.38, 3.78, 29.31], [-8.34, 0.93, 29.72], [-5.91, 5.26, 29.35], [-6.15, 2.36, 29.81], [-3.39, 0.9, 29.32], [-6.66, 3.75, 28.33], [-1.68, 0.87, 28.33], [-4.87, 2.88, 27.92], [-9.84, 0.01, 27.92]], "relaxed_positions_A": [[-4.98, 0.96, 7.4], [-6.64, 5.75, 7.26], [-6.64, 5.75, 9.29], [-4.98, 0.96, 9.61], [-4.98, 0.96, 11.52], [-6.64, 0.0, 12.51], [-6.64, 1.92, 13.5], [-6.64, 1.92, 15.42], [-6.64, 0.0, 15.71], [-6.64, 1.92, 17.7], [-6.64, 0.0, 17.7], [-6.64, 0.0, 19.69], [-6.64, 1.92, 19.98], [-6.65, 1.95, 21.9], [-6.65, 5.73, 22.89], [-4.99, 0.97, 23.84], [-4.99, 0.96, 25.74], [-6.64, 0.05, 26.03], [-6.64, 3.83, 7.4], [-8.3, 2.87, 7.26], [-8.3, 2.87, 9.29], [-6.64, 3.83, 9.61], [-6.64, 3.84, 11.52], [-8.31, 2.88, 12.51], [-8.31, 4.8, 13.5], [-8.31, 4.8, 15.42], [-8.31, 2.88, 15.71], [-8.31, 4.8, 17.7], [-8.31, 2.88, 17.7], [-8.31, 2.88, 19.69], [-8.31, 4.8, 19.98], [-8.27, 4.78, 21.9], [-8.29, 2.89, 22.89], [-6.63, 3.82, 23.98], [-6.65, 3.84, 26.0], [-8.37, 2.86, 26.01], [-1.66, 0.96, 7.4], [-3.32, 5.75, 7.26], [-3.32, 5.75, 9.29], [-1.66, 0.96, 9.61], [-1.66, 0.96, 11.52], [-3.32, 0.0, 12.51], [-3.32, 1.92, 13.5], [-3.32, 1.92, 15.42], [-3.32, 0.0, 15.71], [-3.32, 1.92, 17.7], [-3.32, 0.0, 17.7], [-3.32, 0.0, 19.69], [-3.32, 1.92, 19.98], [-3.29, 1.9, 21.9], [-3.3, 0.01, 22.89], [-1.64, 0.94, 23.98], [-1.67, 0.96, 26.0], [-3.38, 5.74, 26.01], [-3.32, 3.83, 7.4], [-4.98, 2.87, 7.26], [-4.98, 2.87, 9.29], [-3.32, 3.83, 9.61], [-3.32, 3.84, 11.52], [-4.98, 2.88, 12.51], [-4.98, 4.8, 13.5], [-4.98, 4.8, 15.42], [-4.98, 2.88, 15.71], [-4.98, 4.8, 17.7], [-4.98, 2.88, 17.7], [-4.98, 2.88, 19.69], [-4.98, 4.8, 19.98], [-5.01, 4.78, 21.9], [-5.0, 2.89, 22.9], [-3.33, 3.83, 23.86], [-3.31, 3.85, 25.76], [-4.91, 2.83, 26.23], [-8.3, 0.96, 7.4], [-9.96, 5.75, 7.26], [-9.97, 5.75, 9.29], [-8.3, 0.96, 9.61], [-8.31, 0.96, 11.52], [0.0, 0.0, 12.51], [0.0, 1.92, 13.5], [0.0, 1.92, 15.42], [0.0, 0.0, 15.71], [0.0, 1.92, 17.7], [0.0, 0.0, 17.7], [0.0, 0.0, 19.69], [0.0, 1.92, 19.98], [-0.03, 1.9, 21.9], [-0.02, 0.01, 22.9], [-8.31, 0.95, 23.86], [-8.3, 0.97, 25.76], [-9.89, 5.71, 26.23], [-9.97, 3.83, 7.4], [-1.66, 2.87, 7.26], [-1.66, 2.87, 9.29], [-9.96, 3.83, 9.61], [-9.97, 3.84, 11.52], [-1.66, 2.88, 12.51], [-1.66, 4.8, 13.5], [-1.66, 4.8, 15.42], [-1.66, 2.88, 15.71], [-1.66, 4.8, 17.7], [-1.66, 2.88, 17.7], [-1.66, 2.88, 19.69], [-1.66, 4.8, 19.98], [-1.67, 4.83, 21.9], [-1.67, 2.85, 22.89], [-0.01, 3.85, 23.85], [-0.01, 3.83, 25.74], [-1.66, 2.93, 26.03], [-9.46, 5.19, 46.63], [-9.47, 2.41, 46.63], [-6.83, 3.8, 46.82], [-4.48, 2.31, 46.63], [-4.48, 5.29, 46.63], [-1.84, 0.92, 46.82], [-10.0, 3.8, 45.44], [-5.02, 0.92, 45.44], [-3.55, 3.8, 44.42], [-1.08, 2.4, 44.37], [-1.08, 5.2, 44.37], [-8.43, 3.8, 44.23], [-8.53, 0.92, 44.42], [-6.07, 5.27, 44.37], [-6.07, 2.32, 44.37], [-3.45, 0.92, 44.23], [-6.78, 3.8, 43.13], [-1.8, 0.92, 43.13], [-2.63, 5.23, 41.94], [-2.63, 2.36, 41.94], [-5.12, 3.8, 42.0], [-0.15, 3.8, 41.91], [-7.61, 2.36, 41.94], [-7.61, 5.24, 41.94], [-0.13, 0.92, 42.0], [-5.14, 0.92, 41.91], [-3.46, 3.8, 40.8], [-8.44, 0.92, 40.8], [-6.78, 3.8, 39.56], [-4.29, 2.36, 39.56], [-4.29, 5.24, 39.56], [-1.8, 3.8, 39.56], [-1.8, 0.92, 39.56], [-9.27, 5.24, 39.56], [-9.27, 2.36, 39.56], [-6.78, 0.92, 39.56], [-0.14, 3.8, 38.32], [-5.12, 0.92, 38.32], [-5.95, 5.24, 37.08], [-5.95, 2.36, 37.08], [-8.44, 3.8, 37.08], [-3.46, 3.8, 37.08], [-0.97, 2.36, 37.08], [-0.97, 5.24, 37.08], [-3.46, 0.92, 37.08], [-8.44, 0.92, 37.08], [-6.78, 3.8, 35.84], [-1.8, 0.92, 35.84], [-0.14, 3.8, 34.6], [-7.61, 2.36, 34.6], [-7.61, 5.24, 34.6], [-5.12, 3.8, 34.6], [-5.12, 0.92, 34.6], [-2.63, 5.24, 34.6], [-2.63, 2.36, 34.6], [-0.14, 0.92, 34.6], [-3.46, 3.8, 33.34], [-8.44, 0.93, 33.34], [-9.27, 5.22, 32.09], [-9.28, 2.38, 32.07], [-1.75, 3.74, 32.15], [-6.79, 3.82, 32.18], [-4.28, 2.34, 32.09], [-4.29, 5.25, 32.07], [-6.73, 0.87, 32.15], [-1.81, 0.94, 32.18], [-0.14, 3.82, 30.75], [-5.12, 0.94, 30.75], [-3.44, 3.82, 29.85], [-1.01, 2.41, 29.44], [-1.25, 5.34, 29.94], [-8.44, 3.81, 29.47], [-8.42, 0.95, 29.85], [-5.99, 5.29, 29.43], [-6.24, 2.46, 29.94], [-3.46, 0.94, 29.47], [-6.74, 3.75, 28.34], [-1.75, 0.87, 28.34], [-4.87, 2.84, 27.97], [-9.85, -0.03, 27.97]], "largest_force_eV_per_A": 0.064}, "notes_on_the_results": {"warnings": ["In the slab of RbMnF₃, the elements' potentials have shifted from the bulk's by amounts that differ by 0.36 eV, and their mean places its edges.", "RbMnF₃'s bare levels, and so the dipole, are those of its partly filled plane, and may be far from a real surface's. So may the line-up, where the crystals hardly bond.", "The joined cell has rearranged, moving an atom of F in RbMnF₃ by 1.3 Å, and another search could end elsewhere."]}, "run_times": ["structure search with the learned potential PET-MAD and D3 (188 atoms): 445 s on 16 vCPUs (AMD EPYC).", "r²SCAN+rVV10 potentials and edges of a bulk crystal in our DFT code, 2 runs (10 to 18 atoms): 10 to 14 s each on 16 vCPUs (AMD EPYC, Intel Xeon).", "HSE06 band edges of a bulk crystal in our DFT code, 2 runs (10 to 18 atoms): 8 to 15 s each on 16 vCPUs (AMD EPYC).", "r²SCAN+rVV10 relaxation of a slab in our DFT code, 8 runs (80 to 188 atoms): 91 to 3,831 s each on 16 vCPUs (Intel Xeon).", "r²SCAN+rVV10 single point of a slab in our DFT code, 7 runs (80 to 188 atoms): 22 to 453 s each on 16 vCPUs (Intel Xeon)."]}